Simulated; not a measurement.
{"film": "amorphous In–Ga–Zn oxide (In:Ga:Zn = 4:1:1)", "defect": "two H in an oxygen vacancy", "series": "Pairs of H in oxygen vacancies in amorphous In–Ga–Zn oxide (In:Ga:Zn = 4:1:1), from site to site", "method": "Plane-wave PAW DFT in our DFT code, at the one k-point (¼, ¼, ¼) and at the film's own fixed lattice. r²SCAN found the structures, with the middle of a smooth cutoff at 330 eV in the searches and then at 540 eV. HSE06, DD-PBE0 and HISS are single points at those structures, at 510 eV. DD-PBE0 has 1/ε∞ = 0.257 of exact exchange, by the film's calculated ε∞, and HISS is a double range-separated hybrid. An even number of electrons was relaxed without spin, and then tested for a lower magnetic state in r²SCAN, but in the hybrids only at saddles with a narrow gap. \"HSE06, relaxed\" is no single point, but has each structure converged again in HSE06. At each charge DFT relaxed starting structures about the site, and for a full shell that stayed there a learned potential proposed more. The lowest form at the site was taken, which needn't be the lowest in the cell. Where hops were searched, it then settled, step by step, into any lower minimum that it reaches with its electrons kept, either over less than 0.2 eV or, if that minimum is no hop away, by a way no higher than its lowest hop. Values are for the settled form unless they say otherwise. At charge 0 only forms with both H on metals were searched, and others may lie lower. At +2, which was searched less widely, the pair is H₂, or one H on metal with a hydroxyl near it. A hop moves an O or H by over 1.5 Å to another site, or changes what an H is bonded to. It keeps any trapped electrons at every minimum and saddle on its way, and in r²SCAN has a barrier back of at least 0.15 eV. Its barrier is r²SCAN's highest saddle over the start, with no zero-point energy or correction for images. Where it has several, those within 0.1 eV of that one were tested too, and some lower ones, as where its prefactor is large. Its rate adds the waiting time over any of them that lengthens the wait by a quarter or more in some method. An untested one may still be the slowest. A rate is along that one way, and counts no time in any minimum but the start. A hop's end may fall further. A single hop may be undone, so these aren't the activation energies of diffusion. Climbing-image nudged elastic bands (NEBs) ran towards the likeliest neighbouring minima. A saddle was sought at each hump, and any that converged was relaxed down both sides, until saddles, or NEBs with no hump, joined the two ends, or a few rounds had run. The lowest hops found are given, with each sort of end in turn. Rates are from harmonic transition-state theory with quantum modes and no thermal expansion, times Skodje and Truhlar's tunnelling factor for a parabolic barrier. A prefactor is one saddle's rate divided by exp(−barrier/kT), so it includes the zero-point energy, which the barrier leaves out. Every method's rate has r²SCAN's prefactor, in which any other mode within 15 cm⁻¹ of zero counts as 15. The modes are the whole cell's, at the lower cutoff. Structures and charges are r²SCAN's. In, Ga and Zn count as bonded to O within 2.65, 2.35 and 2.5 Å, and to H within 2.45, 2.2 and 2.25. A bond to O is broken or made if it passes that by 0.15 Å on both sides. Coordinates are in Å from the O, the vacant site, the H or the middle of two H.", "film's_making": "The film is modelled by 7 cubic, periodic and stoichiometric cells of 174 atoms, with no surface and no hydrogen of their own. A learned potential cooled each from a melt, at 10 K/ps from 1,900 to 700 K, at no pressure. 1 more of this film's cells was dropped for beginning to crystallise. r²SCAN relaxed the cells to zero pressure, though a cube keeps a shear stress of about 1 GPa, and aged them: it put a vacancy (neutral, and +2) or a proton at each O, or a hydride beside each metal atom, relaxed, undid that and relaxed again, and kept any form that was over 0.04 eV lower with no O–O or metal–metal bond. A wider search can still find lower ones. A sputtered or ALD film isn't made so, and its structure may differ.", "known_errors": "At 34 sites r²SCAN's search was repeated with twice the effort and another seed. Of their 50 lowest barriers, 37 stayed within 0.05 eV. The rest moved by a median of 24%, and three several-fold, mostly as the defect began in another form. At the full cutoff and with opposite finite differences, 12 hops' r²SCAN prefactors moved by 0.08 of a decade (root mean square; 20%), but the harmonic approximation itself wasn't tested. Converged again in cells eight times as large, in r²SCAN at the lower cutoff, 61 barriers moved by 0.10 eV (root mean square; 12% of their mean), and most where the defect rearranges the film widely. Nine more had saddles whose filled level lay over r²SCAN's conduction edge or within 0.3 eV of it, and at least four of those ionised. Even with their electrons kept at the defect, the nine fell by 25% on average (17% in HSE06 at those structures), and two by over 75%. At the same structures, 31 r²SCAN barriers differed in VASP by 0.05 eV (root mean square; 6%). Against the RPA at the same structures, 36 barriers of defects with H were on average 12% lower in r²SCAN, and 7 to 8% in HSE06 and DD-PBE0, while HISS's scattered by 12%. For 24 of bare vacancies, the root mean square difference was 5% in HSE06 and DD-PBE0, 10% in r²SCAN and 14% in HISS.", "lab_check": "We found no measured barrier or rate that is known to be this defect's, so these values are unchecked. Models of films' anneals and transistors' drift that were built on like calculations have missed their tests against measurements.", "cell": {"atoms": "In48 Ga12 Zn12 O102", "side_Å": 13.17, "film's_density_g/cm³": 6.37}, "site": "cell 6, site 86 (In3Zn), an O that was chosen at random, apart from its cell's others", "charges": [{"charge": "0", "start": {"vacant_O_site_in_the_perfect_film": {"its_metals_(and_how_many_O_each_has)": "Zn at 2.02 Å (4 O), In at 2.16 Å (5 O), In at 2.16 Å (6 O), In at 2.39 Å (7 O)", "Bader_charge_e": -1.29, "electron's_potential_energy_over_the_mean_at_O_eV": 0.19}, "hydrogen_is": "two H on metals", "hydrogen": [{"nearest_O_Å": 2.56, "its_metals": "Zn at 1.64 Å (3 O), In at 2.06 Å (6 O)", "other_H_Å": 2.093, "Bader_charge_e": -0.48}, {"nearest_O_Å": 2.613, "its_metals": "In at 1.84 Å (4 O), In at 1.93 Å (5 O)", "other_H_Å": 2.093, "Bader_charge_e": -0.44}]}, "search": "31 relaxations at neighbouring places, 19 NEBs and 23 saddles", "ionising": "It can give electrons to the conduction band, as it becomes one H on metal and a hydroxyl. In r²SCAN the lowest such way found has its top 1.08 eV over the start. That is only an upper bound, and has no rate, since the band lies well over its true edge at this k-point.", "hops": [{"hop": "from two H on metals to H₂", "saddles_on_the_way": 1, "H_moves_Å": [1.47, 2.13], "film's_change": {"furthest_move": "O by 0.68 Å", "move_over_0.5_Å": "3 O and 1 Zn", "bonds_broken": "2 In–O and 1 Zn–O", "bonds_made": "1 In–O"}, "saddle": {"its_unstable_mode_moves_most": "H", "hydrogen": [{"nearest_O_Å": 2.591, "its_metals": "Zn at 1.66 Å (3 O)", "other_H_Å": 1.067, "Bader_charge_e": -0.33}, {"nearest_O_Å": 2.869, "its_metals": "In at 1.99 Å (4 O), In at 2.21 Å (5 O)", "other_H_Å": 1.067, "Bader_charge_e": -0.17}], "atoms_within_3.5_Å_of_the_moving_H_xyz": "H 0.00 0.00 0.00; H 0.27 -1.02 -0.12; In 0.24 1.51 1.27; In -0.38 1.35 -1.70; Zn -0.33 -2.33 -0.94; O 1.27 0.11 2.57; In 2.46 -0.86 -1.26; O -2.27 -1.17 1.36; O 1.70 0.98 -2.28; O 2.97 0.17 0.46; O 0.63 2.99 -0.30; O -2.54 1.15 -1.30; Ga 2.46 -1.12 1.82; O -0.80 -0.04 -3.19; In -3.11 0.78 0.81; O 1.05 -2.08 -2.36; O -1.82 2.16 1.78; O -2.24 -2.11 -1.46", "imaginary_wavenumber_cm⁻¹": 845}, "end": {"hydrogen_is": "H₂", "hydrogen": [{"nearest_O_Å": 1.926, "its_metals": "Zn at 2.24 Å (3 O)", "other_H_Å": 0.76, "Bader_charge_e": 0.13}, {"nearest_O_Å": 2.456, "its_metals": "Zn at 2.09 Å (3 O)", "other_H_Å": 0.76, "Bader_charge_e": -0.15}], "trapped_electrons": {"of_the_highest_filled_level": "In with 4 O has 19% (and gains 0.66 e), In with 4 O has 14% (and gains 0.46 e)", "closest_of_those_metals": "In–In at 2.85 Å, against 3.18 in the perfect film"}}, "end_over_the_start_eV": {"r²SCAN": -0.2, "HSE06": -0.09, "DD-PBE0": -0.07, "HISS": 0.14, "HSE06, relaxed": -0.07}, "barrier_eV": {"r²SCAN": 0.56, "HSE06": 0.73, "DD-PBE0": 0.76, "HISS": 0.95, "HSE06, relaxed": 0.74}, "barrier's_range_across_methods": {"eV": 0.39, "percent_of_their_mean": 53}, "zero-point_change_eV": -0.12, "rates": {"100 °C": {"prefactor_THz": 240.0, "log10_of_the_rate_per_second": {"DD-PBE0": 4.1, "HISS": 1.5, "HSE06, relaxed": 4.3}, "range_in_decades": 2.8, "H's_rate_over_D's": 3.1}, "250 °C": {"prefactor_THz": 92.0, "log10_of_the_rate_per_second": {"DD-PBE0": 6.7, "HISS": 4.8, "HSE06, relaxed": 6.8}, "range_in_decades": 2.0, "H's_rate_over_D's": 2.1}, "400 °C": {"prefactor_THz": 61.0, "log10_of_the_rate_per_second": {"DD-PBE0": 8.1, "HISS": 6.6, "HSE06, relaxed": 8.2}, "range_in_decades": 1.6, "H's_rate_over_D's": 1.8}}, "notes": ["At the saddle, in r²SCAN and HSE06, the highest filled level lies over the conduction edge or within 0.3 eV of it, so in a larger cell the band may take its electrons.", "At the end, in r²SCAN, the highest filled level lies over the conduction edge or within 0.3 eV of it, so in a larger cell the band may take its electrons."]}, {"hop": "H moves among the metals", "saddles_on_the_way": 1, "H_moves_Å": [1.24, 3.76], "film's_change": {"furthest_move": "O by 0.59 Å", "move_over_0.5_Å": "2 O and 1 Zn", "bonds_broken": "1 In–O and 1 Zn–O", "bonds_made": "1 In–O"}, "saddle": {"its_unstable_mode_moves_most": "H", "hydrogen": [{"nearest_O_Å": 2.752, "its_metals": "Zn at 1.78 Å (3 O), In at 2.22 Å (5 O)", "other_H_Å": 2.974, "Bader_charge_e": -0.51}, {"nearest_O_Å": 2.201, "its_metals": "In at 1.74 Å (4 O)", "other_H_Å": 2.974, "Bader_charge_e": -0.34}], "atoms_within_3.5_Å_of_the_moving_H_xyz": "H 0.00 0.00 0.00; In -1.59 0.05 0.72; O 1.38 -1.71 -0.10; O -1.68 1.38 -1.09; O 1.87 1.35 -0.96; In 0.19 1.34 -2.11; O -0.72 -1.53 2.02; In 2.73 -0.16 0.29; O -0.31 -0.59 -2.85; H -2.06 -1.92 -0.96; O 1.93 -0.04 2.29; In 0.47 -2.38 -1.81; Ga 0.50 -2.73 1.29; O -1.42 1.19 2.49; In 0.05 -0.14 3.38; In -2.42 -0.28 -2.40", "imaginary_wavenumber_cm⁻¹": 134}, "end": {"hydrogen_is": "two H on metals", "hydrogen": [{"nearest_O_Å": 2.726, "its_metals": "Zn at 1.78 Å (3 O), In at 2.14 Å (5 O)", "other_H_Å": 4.281, "Bader_charge_e": -0.5}, {"nearest_O_Å": 2.475, "its_metals": "In at 1.83 Å (4 O)", "other_H_Å": 4.281, "Bader_charge_e": -0.44}]}, "end_over_the_start_eV": {"r²SCAN": 0.8, "HSE06": 0.93, "DD-PBE0": 0.93, "HISS": 1.09, "HSE06, relaxed": 0.95}, "barrier_eV": {"r²SCAN": 1.0, "HSE06": 1.08, "DD-PBE0": 1.08, "HISS": 1.2, "HSE06, relaxed": 1.1}, "barrier's_range_across_methods": {"eV": 0.2, "percent_of_their_mean": 18}, "zero-point_change_eV": -0.08, "rates": {"100 °C": {"prefactor_THz": 27.0, "log10_of_the_rate_per_second": {"r²SCAN": -0.1, "HSE06": -1.1, "DD-PBE0": -1.2, "HISS": -2.8, "HSE06, relaxed": -1.5}, "range_in_decades": 2.7, "H's_rate_over_D's": 1.8}, "250 °C": {"prefactor_THz": 18.0, "log10_of_the_rate_per_second": {"r²SCAN": 3.6, "HSE06": 2.9, "DD-PBE0": 2.8, "HISS": 1.7, "HSE06, relaxed": 2.6}, "range_in_decades": 1.9, "H's_rate_over_D's": 1.5}, "400 °C": {"prefactor_THz": 15.0, "log10_of_the_rate_per_second": {"r²SCAN": 5.7, "HSE06": 5.1, "DD-PBE0": 5.1, "HISS": 4.2, "HSE06, relaxed": 4.9}, "range_in_decades": 1.5, "H's_rate_over_D's": 1.4}}}, {"hop": "H moves among the metals", "saddles_on_the_way": 1, "H_moves_Å": [1.58, 3.9], "film's_change": {"furthest_move": "O by 0.61 Å", "move_over_0.5_Å": "2 O and 1 Zn", "bonds_broken": "2 In–O and 1 Zn–O", "bonds_made": "2 In–O"}, "saddle": {"its_unstable_mode_moves_most": "H", "hydrogen": [{"nearest_O_Å": 2.7, "its_metals": "In at 2.00 Å (4 O), In at 2.02 Å (5 O)", "other_H_Å": 3.109, "Bader_charge_e": -0.49}, {"nearest_O_Å": 2.322, "its_metals": "In at 1.86 Å (4 O)", "other_H_Å": 3.109, "Bader_charge_e": -0.43}], "atoms_within_3.5_Å_of_the_moving_H_xyz": "H 0.00 0.00 0.00; In 1.20 0.66 -1.25; O -0.74 1.83 -1.23; O 0.13 -1.72 1.59; O -1.13 -1.76 -1.45; In -1.63 -1.91 0.57; O 2.52 -0.57 -0.08; In -1.98 0.27 -1.91; O 1.78 2.15 0.21; In -0.22 2.73 0.87; In -0.19 -0.16 2.87; O -2.94 -0.13 0.24; H 1.11 -0.52 -2.85; O -1.19 1.63 2.38; O 1.74 0.75 2.86", "imaginary_wavenumber_cm⁻¹": 72}, "end": {"hydrogen_is": "two H on metals", "hydrogen": [{"nearest_O_Å": 2.737, "its_metals": "In at 1.95 Å (4 O), In at 2.03 Å (5 O)", "other_H_Å": 4.217, "Bader_charge_e": -0.48}, {"nearest_O_Å": 2.412, "its_metals": "In at 1.81 Å (4 O), In at 2.04 Å (5 O)", "other_H_Å": 4.217, "Bader_charge_e": -0.41}]}, "end_over_the_start_eV": {"r²SCAN": 0.46, "HSE06": 0.49, "DD-PBE0": 0.49, "HISS": 0.52, "HSE06, relaxed": 0.53}, "barrier_eV": {"r²SCAN": 1.08, "HSE06": 1.17, "DD-PBE0": 1.17, "HISS": 1.27, "HSE06, relaxed": 1.2}, "barrier's_range_across_methods": {"eV": 0.19, "percent_of_their_mean": 16}, "zero-point_change_eV": -0.09, "rates": {"100 °C": {"prefactor_THz": 29.0, "log10_of_the_rate_per_second": {"r²SCAN": -1.2, "HSE06": -2.3, "DD-PBE0": -2.3, "HISS": -3.8, "HSE06, relaxed": -2.7}, "range_in_decades": 2.6, "H's_rate_over_D's": 1.6}, "250 °C": {"prefactor_THz": 17.0, "log10_of_the_rate_per_second": {"r²SCAN": 2.8, "HSE06": 2.0, "DD-PBE0": 2.0, "HISS": 1.0, "HSE06, relaxed": 1.7}, "range_in_decades": 1.8, "H's_rate_over_D's": 1.4}, "400 °C": {"prefactor_THz": 14.0, "log10_of_the_rate_per_second": {"r²SCAN": 5.0, "HSE06": 4.4, "DD-PBE0": 4.4, "HISS": 3.6, "HSE06, relaxed": 4.2}, "range_in_decades": 1.4, "H's_rate_over_D's": 1.2}}}]}], "note_on_the_runs": "A run of rough relaxations has up to four, with the time of all and the steps of the longest.", "run_times": ["rough r²SCAN relaxations of a search, in our DFT code, 8 runs (175 atoms): 254 to 642 s each on 8 vCPUs (AMD EPYC).", "rough r²SCAN bands, with their saddles and descents, in our DFT code, 19 runs (175 atoms): 133 to 3,376 s each on 8 vCPUs (AMD EPYC).", "r²SCAN saddle search and single point, in our DFT code, 4 runs (175 atoms): 325 to 796 s each on 8 vCPUs (AMD EPYC).", "single points in HSE06, DD-PBE0, HISS, with the search for lower states, in our DFT code, 6 runs (175 atoms): 40 to 99 s each on one H200.", "HSE06 saddle search and single point, in our DFT code, 3 runs (175 atoms): 31 to 41 s each on one H200.", "r²SCAN relaxation and single point, in our DFT code, 3 runs (175 atoms): 259 to 337 s each on 8 vCPUs (AMD EPYC).", "HSE06 relaxation and single point, in our DFT code, 3 runs (175 atoms): 22 to 33 s each on one H200.", "the whole cell's rough r²SCAN force constants, by finite differences, in our DFT code, 4 runs (175 atoms): 181 to 219 s each on one H200."]}